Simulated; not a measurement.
{"formula": "Au2InBi", "space_group": "Pmmn", "property": "Bader charges", "method": {"name": "r²SCAN, with Bader's analysis of the density", "program": "our DFT code", "known_error": "In our tests on over 100 crystals, our DFT code's and VASP's mean charges of an element differed by 0.01 e in the median, and by about 0.3 e at most, in perchlorates, where our DFT code's match a calculation with all the electrons."}, "notes": ["A Bader charge is not an oxidation state: in a salt it's usually smaller, and in an alloy it also counts how the atoms share the space.", "Our own script averages the atoms' charges, and gives any maximum of the density on a bond between two like atoms of a non-metal or metalloid to those atoms.", "Electrons between the atoms, as in an electride, count as an atom's unless the density has a maximum there.", "The values leave out spin–orbit coupling."], "caution": "The crystal's structure or ground state is in some doubt; see the notes after the results.", "structure": {"origin_choice": 2, "cell": {"a": 4.412, "b": 5.556, "c": 7.846}, "sites": [["Au", "4e", 0.25, 0.5024, 0.2331], ["In", "2a", 0.25, 0.25, 0.9188], ["Bi", "2b", 0.25, 0.75, 0.5808]], "relaxed_in": "r²SCAN", "starting_structure": "a guess, made by putting other elements into another crystal's structure, and relaxing or resizing it with learned potentials"}, "values": {"mean_charges_e": {"Au": -0.62, "In": 0.78, "Bi": 0.46}, "mean_basin_volumes_Å3": {"Au": 24.2, "In": 20.3, "Bi": 27.5}}, "ground_state": {"method": "r²SCAN", "program": "our DFT code", "energy_above_hull_meV_per_atom": 0, "magnetic_order": "none"}, "notes_on_the_results": {"notes": ["The remaining notes are on the crystal's structure and ground state.", "Learned potentials relaxed some other structures of this formula and put them higher, and DFT didn't calculate them, so one may still be lower."]}, "run_times": {"this_property": ["Our DFT code, r²SCAN single point with Bader charges (8 atoms, 450 k-points): 29 s on 4 vCPUs (AMD EPYC)."]}}